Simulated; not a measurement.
{"title": "H dissolved in orthorhombic MoN, between its sites and at its vacancies", "series": ["H in conducting nitrides, at vacancies", "H in conducting nitrides, between the sites", "Light impurities in orthorhombic MoN, at Mo vacancies", "Light impurities in orthorhombic MoN, at N vacancies", "Light impurities in orthorhombic MoN, between the sites"], "method": "Plane-wave PAW DFT in VASP 6.6.1, in a neutral periodic cell of the ideal crystal, of fixed size, with no spin–orbit coupling. The supercells have no spin, though PBEsol tested the guest's main structures for a moment. The learned potentials PET-OMat-S 1.0 and PET-MAD-S 1.6 proposed structures and shaped the optimiser's steps, and give none of the values. r²SCAN relaxed them with quicker settings: a coarse 2×2×2 k-mesh, a smearing of 0.2 eV, a cutoff of 400 eV, and softer PAW datasets, some with fewer semicore shells. Those also gave the guest's force constants, by central differences with the host held still. Its final energies are single points at 500 eV, with the recommended or harder datasets, on a 6×6×5 mesh in the coarse mesh's density (Harris's energy), extrapolated from a smearing of 0.1 eV to none. For those each structure was given any symmetry that it had within 0.1 Å, and stretched to those datasets' lattice, which was relaxed at 800 eV. r²SCAN+rVV10, PBEsol and RPBE gave single points at those structures on the coarse mesh, stretched to each one's own lattice (for r²SCAN+rVV10 only to first order, by the pressure), and take r²SCAN's correction for the mesh and its force constants. Each relaxed its own gases and elements.", "search": "Each potential relaxed the guest from starts all over the crystal and within 2.8 Å of each vacancy, and shook the lowest forms. Forms with a neighbour of another element in the vacancy, and the guest at that neighbour's site, were also sought. r²SCAN screened the unlike low ones by single points, and relaxed the likeliest. A lower form can be missed, and the guest meets no other defect or guest. Twenty random cases were searched again, harder and from another seed but with the same potentials. They gave no lower interstitial, and one trap that was 0.04 eV lower. ", "definitions": "A solution energy is that of putting one guest atom in the crystal, in the lowest form found, and is positive where that costs energy. It's static unless it has the zero-point energies, of the guest and the gas alone. At a vacancy the guest may take the empty site or lie beside it, and the removed atom joins its own pure element (body-centred cubic Mo; N₂ gas), so those energies are lower in a crystal that is poor in that element, and the sites are not for one equilibrium. A binding energy is that gained when an interstitial guest meets a vacancy that is already there. A solubility is the guests per host atom in equilibrium with 1 bar of each named gas, for an ideal gas and guests that don't meet. Above about −2 it only says how far the guest's activity must fall for the solution to be dilute, and any compound that the guest forms with the host would cap it. Values at a temperature count the guest's own harmonic vibrations and its equivalent places, but not the host's vibrations, expansion, melting or changes of phase, which can be worth a decade or two. A relaxation volume is the defect's swelling of the crystal at a fixed shape: the rise in the cell's pressure times its volume, over the bulk modulus for an even scaling of the perfect crystal. A free crystal's can differ much where the crystal is anisotropic or its atoms shift under pressure, and a small one even in sign. The strain energy is roughly what the even swelling would release, and hasn't been taken off.", "known_errors": "We found no sound measurement for this sort of guest and host, so these values are unchecked. In tests, a still finer mesh moved solution and binding energies by up to 0.07 eV (6%) in eight cases, harder datasets at 600 eV by up to 0.04 eV (1%) in six, and a self-consistent density moved five solution energies by up to 0.03 eV (1%). Seventeen metals' vacancies were within 3% of a second program's. The fine mesh's own correction can be 0.6 eV (20 to 60%), so the other methods, which borrow it, aren't wholly independent. The cell's size wasn't tested. Relaxation volumes come from the coarse mesh, and were up to 12% off for five interstitials, and probably about 20% for copper's vacancy, though one doubtful test gave 50%.", "host": {"name": "orthorhombic MoN", "structure": "MnP type, a distortion of the NiAs stacking, as a model of the hexagonal δ phase, which is unstable at 0 K in r²SCAN", "space_group": "Pnma (62)", "r²SCAN lattice constants, Å": [5.625, 2.857, 5.024], "r²SCAN bulk modulus, under a uniform stretch with no relaxation, GPa": 370, "supercell": "96 sites, about 10 Å or more from their images", "formation energy, eV per atom": {"r²SCAN": -0.5, "r²SCAN+rVV10": -0.58, "PBEsol": -0.61, "RPBE": -0.23}, "r²SCAN mean Bader charges, e": {"Mo": 1.46, "N": -1.46}}, "forms": {"as an interstitial": {"solution energy, eV": {"from H₂ gas": {"static": {"r²SCAN": 1.92, "r²SCAN+rVV10": 1.9, "PBEsol": 1.89, "RPBE": 2.08}, "with zero-point energies": {"r²SCAN": 2.05, "r²SCAN+rVV10": 2.02, "PBEsol": 2.01, "RPBE": 2.2}}}, "agreement": "r²SCAN, r²SCAN+rVV10, PBEsol and RPBE put the static solution energy from H₂ gas from 1.89 to 2.08 eV, a spread of 10% of r²SCAN's value.", "log₁₀ of the solubility in this form": {"under H₂": {"100 °C": {"r²SCAN": -30.7, "r²SCAN+rVV10": -30.4, "PBEsol": -30.1, "RPBE": -32.5}, "400 °C": {"r²SCAN": -18.6, "r²SCAN+rVV10": -18.5, "PBEsol": -18.3, "RPBE": -19.6}, "800 °C": {"r²SCAN": -13.0, "r²SCAN+rVV10": -12.9, "PBEsol": -12.9, "RPBE": -13.7}}}, "r²SCAN's lowest form": {"form": "The guest lies 1.64 Å from the nearest site, which is one of Mo.", "guest's nearest atoms' distances, Å": {"Mo": [1.68, 1.82, 1.82], "N": [1.86, 1.98, 1.98, 2.12]}, "guest's Bader charge, e": -0.16, "guest's Bader volume, Å³": 2.3, "quanta of the guest's vibrations, meV": [151, 154, 214], "relaxation volume, Å³": 2.8, "strain energy of the fixed cell, eV": 0.01, "atoms around the guest (x y z from it, Å)": "Mo -0.58 0.00 -1.58; Mo -0.61 -1.55 0.74; Mo -0.61 1.55 0.74; N 0.76 0.00 1.70; N 0.97 1.50 -0.84; N 0.97 -1.50 -0.84; N -2.12 0.00 -0.03; Mo 2.22 1.48 0.98; Mo 2.22 -1.48 0.98; Mo 2.23 0.00 -1.82; Mo -0.58 2.86 -1.55; Mo -0.58 -2.86 -1.55; N 0.72 2.86 1.72; N 0.72 -2.86 1.72; N -1.90 -1.43 2.50; N -1.90 1.43 2.50; N 0.73 0.00 -3.37; N -1.90 -1.43 -2.52; N -1.90 1.43 -2.52"}, "other low forms": [{"static energy over that form, eV": {"r²SCAN": 0.08, "r²SCAN+rVV10": 0.07, "PBEsol": -0.03, "RPBE": 0.0}, "in r²SCAN": {"form": "The guest lies 1.73 Å from the nearest site, which is one of Mo.", "guest's nearest atoms' distances, Å": {"Mo": [1.74, 1.74, 2.07], "N": [1.95, 1.95, 1.95, 2.02]}, "guest's Bader charge, e": -0.18, "guest's Bader volume, Å³": 2.5, "quanta of the guest's vibrations, meV": [122, 175, 203], "relaxation volume, Å³": 2.8, "strain energy of the fixed cell, eV": 0.01, "atoms around the guest (x y z from it, Å)": "Mo -0.56 1.44 -0.78; Mo -0.56 -1.44 -0.78; N 1.05 0.00 -1.64; N 0.81 -1.45 1.03; N 0.81 1.45 1.03; N -2.01 0.00 0.13; Mo -0.57 0.00 1.99; Mo 2.27 -1.37 -0.54; Mo 2.27 1.37 -0.54; Mo 2.26 0.00 1.72; Mo -0.56 0.00 -3.03; N 0.95 -2.86 -1.49; N 0.95 2.86 -1.49; N -1.84 2.85 0.19; N -1.84 -2.85 0.19; N -2.05 1.44 -2.33; N -2.05 -1.44 -2.33"}}, {"static energy over that form, eV": {"r²SCAN": 0.11, "r²SCAN+rVV10": 0.15, "PBEsol": 0.53, "RPBE": 0.32}, "in r²SCAN": {"form": "The guest lies 1.08 Å from the nearest site, which is one of N.", "guest's nearest atoms' distances, Å": {"N": [1.06]}, "guest's Bader charge, e": 0.37, "guest's Bader volume, Å³": 1.5, "quanta of the guest's vibrations, meV": [85, 106, 328], "relaxation volume, Å³": 4.4, "strain energy of the fixed cell, eV": 0.02, "atoms around the guest (x y z from it, Å)": "N -0.13 -0.22 1.03; N 0.05 1.30 -1.47; Mo 1.43 1.39 0.36; Mo -1.49 1.40 0.06; N 0.07 -1.62 -1.40; Mo 1.42 -1.71 0.34; Mo -1.48 -1.73 0.10; Mo -1.43 -0.21 -2.14; N 2.67 -0.16 -0.62; Mo 1.39 -0.21 -2.41; N -0.13 2.69 1.11; Mo 1.40 -0.20 2.59; N -2.90 -0.16 -0.63; N -0.13 -3.02 1.11; Mo -1.43 -0.09 2.89"}}]}, "at the Mo vacancy": {"lone vacancy's formation energy, eV": {"r²SCAN": 0.98, "r²SCAN+rVV10": 1.16, "PBEsol": 1.38, "RPBE": 0.69}, "solution energy, with the making of the vacancy, eV": {"from H₂ gas": {"static": {"r²SCAN": 1.32, "r²SCAN+rVV10": 1.46, "PBEsol": 1.77, "RPBE": 1.3}, "with zero-point energies": {"r²SCAN": 1.48, "r²SCAN+rVV10": 1.63, "PBEsol": 1.94, "RPBE": 1.47}}}, "binding energy, eV": {"static": {"r²SCAN": 1.58, "r²SCAN+rVV10": 1.6, "PBEsol": 1.5, "RPBE": 1.46}, "with zero-point energies": {"r²SCAN": 1.54, "r²SCAN+rVV10": 1.56, "PBEsol": 1.45, "RPBE": 1.41}}, "agreement": "r²SCAN, r²SCAN+rVV10, PBEsol and RPBE put the static binding energy from 1.46 to 1.60 eV, a spread of 9% of r²SCAN's value.", "log₁₀ of the vacancies per host atom that would trap half of the guests": {"100 °C": {"r²SCAN": -21.4, "r²SCAN+rVV10": -21.6, "PBEsol": -20.1, "RPBE": -19.5}, "400 °C": {"r²SCAN": -12.1, "r²SCAN+rVV10": -12.2, "PBEsol": -11.4, "RPBE": -11.0}, "800 °C": {"r²SCAN": -7.7, "r²SCAN+rVV10": -7.8, "PBEsol": -7.3, "RPBE": -7.0}}, "in r²SCAN": {"form": "The guest lies 1.06 Å from the nearest site, which is one of N. Site with no atom of its own within 0.7 Å: Mo (1.1 Å from the guest).", "guest's nearest atoms' distances, Å": {"N": [1.04]}, "guest's Bader charge, e": 0.46, "guest's Bader volume, Å³": 2.2, "quanta of the guest's vibrations, meV": [89, 126, 383], "relaxation volume, Å³": -2.6, "strain energy of the fixed cell, eV": 0.01, "atoms around the guest (x y z from it, Å)": "N 0.43 -0.81 -0.48; Mo 1.98 0.75 0.30; N 0.51 2.05 -0.48; N 0.67 0.63 2.07; Mo -0.84 -2.30 0.51; Mo -0.82 -0.75 -2.31; N -2.20 0.62 -1.36; N -2.26 -0.80 1.25; Mo 2.01 -0.74 -1.98; Mo -0.80 -0.87 2.75; Mo 2.00 -2.27 0.23; Mo -0.80 1.98 -2.23; N 0.70 -2.25 2.01; N 0.70 0.62 -3.02; N -2.29 2.06 1.21; N -2.10 -2.24 -1.29; Mo 2.01 1.99 -2.01"}}, "at the N vacancy": {"lone vacancy's formation energy, eV": {"r²SCAN": 2.12, "r²SCAN+rVV10": 2.32, "PBEsol": 2.32, "RPBE": 1.45}, "solution energy, with the making of the vacancy, eV": {"from H₂ gas": {"static": {"r²SCAN": 1.88, "r²SCAN+rVV10": 2.01, "PBEsol": 1.72, "RPBE": 1.3}, "with zero-point energies": {"r²SCAN": 1.87, "r²SCAN+rVV10": 2.01, "PBEsol": 1.72, "RPBE": 1.3}}}, "binding energy, eV": {"static": {"r²SCAN": 2.16, "r²SCAN+rVV10": 2.21, "PBEsol": 2.49, "RPBE": 2.22}, "with zero-point energies": {"r²SCAN": 2.29, "r²SCAN+rVV10": 2.34, "PBEsol": 2.61, "RPBE": 2.34}}, "agreement": "r²SCAN, r²SCAN+rVV10, PBEsol and RPBE put the static binding energy from 2.16 to 2.49 eV, a spread of 15% of r²SCAN's value.", "log₁₀ of the vacancies per host atom that would trap half of the guests": {"100 °C": {"r²SCAN": -31.3, "r²SCAN+rVV10": -31.9, "PBEsol": -35.5, "RPBE": -31.8}, "400 °C": {"r²SCAN": -17.5, "r²SCAN+rVV10": -17.9, "PBEsol": -19.9, "RPBE": -17.8}, "800 °C": {"r²SCAN": -11.2, "r²SCAN+rVV10": -11.5, "PBEsol": -12.7, "RPBE": -11.4}}, "in r²SCAN": {"form": "The guest is on a site of N, 0.03 Å from its centre.", "guest's nearest atoms' distances, Å": {"Mo": [2.16, 2.16, 2.17, 2.19, 2.19, 2.21]}, "guest's Bader charge, e": -0.48, "guest's Bader volume, Å³": 4.6, "quanta of the guest's vibrations, meV": [72, 93, 96], "relaxation volume, Å³": -1.0, "strain energy of the fixed cell, eV": 0.0, "atoms around the guest (x y z from it, Å)": "Mo 1.46 -1.43 -0.72; Mo 1.46 1.43 -0.72; Mo 1.47 0.00 1.60; Mo -1.36 -1.42 -0.97; Mo -1.36 1.42 -0.97; Mo -1.35 0.00 1.75; N -0.01 2.85 0.00; N -0.01 -2.85 0.00; N 0.14 1.42 -2.50; N 0.14 -1.42 -2.50; N 0.15 -1.43 2.51; N 0.15 1.43 2.51; N -2.67 -1.44 0.82; N -2.67 1.44 0.82; N 2.78 0.00 -1.70; N -2.86 0.00 -1.66; N 2.96 -1.41 0.83; N 2.96 1.41 0.83; Mo -1.34 0.00 -3.21"}}}, "run_times": ["a perfect crystal, relaxed in r²SCAN in VASP, 3 runs (1 to 8 atoms): 80 to 1,858 s each on 32 vCPUs (AMD EPYC).", "a perfect crystal, relaxed in PBEsol in VASP, 2 runs (1 to 8 atoms): 40 to 996 s each on 32 vCPUs (AMD EPYC).", "a perfect crystal, relaxed in RPBE in VASP, 2 runs (1 to 8 atoms): 49 to 1,323 s each on 32 vCPUs (AMD EPYC).", "a perfect crystal, relaxed in r²SCAN+rVV10 in VASP, 2 runs (1 to 8 atoms): 50 to 1,572 s each on 32 vCPUs (AMD EPYC).", "a reference gas, relaxed in r²SCAN in VASP, with its vibrations, 2 runs (2 atoms): 197 to 351 s each on 16 vCPUs (AMD EPYC).", "a reference gas, relaxed in PBEsol in VASP, with its vibrations, 2 runs (2 atoms): 131 to 195 s each on 16 vCPUs (AMD EPYC).", "a reference gas, relaxed in RPBE in VASP, with its vibrations, 2 runs (2 atoms): 90 to 185 s each on 16 vCPUs (AMD EPYC).", "a reference gas, relaxed in r²SCAN+rVV10 in VASP, with its vibrations, 2 runs (2 atoms): 550 to 1,448 s each on 16 vCPUs (AMD EPYC).", "single points in r²SCAN and r²SCAN+rVV10 in VASP, with Bader charges by critic2, and r²SCAN's levels on the fine mesh, 14 runs (95 to 97 atoms): 2,908 to 7,618 s each on 32 vCPUs (AMD EPYC, Intel Xeon).", "a PBEsol single point in VASP, on the coarse mesh, 14 runs (95 to 97 atoms): 389 to 715 s each on 16 vCPUs (AMD EPYC, Intel Xeon).", "a RPBE single point in VASP, on the coarse mesh, 14 runs (95 to 97 atoms): 489 to 736 s each on 16 vCPUs (AMD EPYC, Intel Xeon).", "a search for forms and paths with the learned potential PET-OMat-S 1.0, which only proposes structures (97 atoms): 1,278 s on 8 vCPUs (Intel Xeon).", "a search for forms and paths with the learned potential PET-MAD-S 1.6, which only proposes structures (97 atoms): 1,006 s on 8 vCPUs (Intel Xeon).", "the choice of the next runs, with any further paths from the learned potential PET-OMat-S 1.0, 7 runs: 2 to 235 s each on 4 vCPUs (AMD EPYC, Intel Xeon).", "a r²SCAN single point in VASP, to screen a proposed structure, 31 runs (95 to 97 atoms): 356 to 1,086 s each on 16 vCPUs (AMD EPYC, Intel Xeon).", "a r²SCAN relaxation in VASP, with the guest's force constants, 12 runs (96 to 97 atoms): 1,319 to 5,091 s each on 32 vCPUs (AMD EPYC, Intel Xeon).", "a r²SCAN search for a saddle in VASP, with the guest's force constants and a descent to its ends, 12 runs (97 atoms): 1,810 to 6,696 s each on 32 vCPUs (AMD EPYC, Intel Xeon).", "PBEsol single points in VASP, with and without spin, 4 runs (96 to 97 atoms): 1,017 to 1,211 s each on 16 vCPUs (AMD EPYC).", "a search for single sites' forms with the learned potential PET-MAD-S 1.6, which only proposes structures, 2 runs (95 atoms): 466 to 624 s each on 4 vCPUs (AMD EPYC).", "a search for single sites' forms with the learned potential PET-OMat-S 1.0, which only proposes structures, 2 runs (95 atoms): 341 to 469 s each on 4 vCPUs (AMD EPYC).", "a r²SCAN relaxation in VASP, 2 runs (95 atoms): 708 to 2,283 s each on 32 vCPUs (Intel Xeon).", "a search for the guest's forms at a vacancy with the learned potential PET-OMat-S 1.0, which only proposes structures, 4 runs (96 atoms): 155 to 279 s each on 8 vCPUs (AMD EPYC, Intel Xeon).", "a search for the guest's forms at a vacancy with the learned potential PET-MAD-S 1.6, which only proposes structures, 2 runs (96 atoms): 201 to 235 s each on 8 vCPUs (AMD EPYC)."]}